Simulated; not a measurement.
{"subject": "a clean grain boundary", "material": "IrAl (CsCl type)", "boundary": "Σ59 (553)[1-10] symmetric tilt boundary", "method": "Plane-wave PAW DFT in our DFT code, at 0 K, without vibrations or spin–orbit coupling. The cell is a periodic bicrystal of 140 atoms, with two equivalent boundaries about 14 Å apart. r²SCAN relaxed its atoms (to 0.01 eV/Å, from a shaken start in place of the program's test for saddles) and its third vector, with the other two held at r²SCAN's bulk lattice. The boundary's energy is the bicrystal's excess over the perfect crystal, on the same k-points in the plane. The work of separation is the energy to part one boundary into two faces in the same repeat, so it has no plastic work and no larger reconstruction. The faces are as the cut leaves them, and may keep part of the boundary. r²SCAN relaxed the faces on a coarser mesh, and their energy is on the bicrystal's. The values in PBEsol and RPBE are single points on r²SCAN's structures, scaled evenly to each method's own bulk volume. The bicrystal's mesh has 56 k-points, a Gaussian smearing of 0.15 eV is extrapolated to none, and the smooth cutoff's middle is 570 eV in r²SCAN, 450 eV in PBEsol and 450 eV in RPBE. The search for lower electronic states was on for these energies.", "search": "Potentials only proposed the structures. 2,171 trials, many with annealing, varied the grains' slide and the boundary's number of atoms, in one coincidence cell alone, at the crystal's own composition. Most ran on the learned potential NEP89, and the learned potential PET-MAD ranked the best. The first two searches, which were independent, ended on the same energy. r²SCAN relaxed 3 candidates, and this is the lowest that ended soundly, or the simplest within 0.003 J/m² plus 0.7% of it. The cut is the weakest that the potential found among 111 flat and wavy ones.", "lab_check": "Our energies of conducting compounds' boundaries have no lab check, as we found no usable measurement.", "our_tests": "These are of samples from all our crystals. Of 62 boundaries searched again, about three times as long and from other seeds, 4 fell by 3 to 5% in energy and no other by over 1%. In 30, grains 1.7 times as thick changed the energy by 1.3% on average (at most 6.5%), and the excess volume by 0.03 Å (10% of its mean). Relaxing 13 again, with no symmetry and the program's own tolerances and test for saddles, left 12 within 0.5%, while one grain of the other transformed. On six, VASP's r²SCAN was within 3% of our DFT code's in the work of separation, and in the energy within 4%, or 0.003 J/m² for a twin of 0.02.", "doubts": ["Its work of separation is an upper bound, as a larger repeat or a further search may find a weaker cut."], "geometry": {"relation": "The upper grain is the lower one turned by 180° about the boundary's normal.", "disorientation_deg": 46.0, "lower_grain's_directions": {"x": "[1-10]", "y": "[3 3 -10]"}, "r²SCAN_lattice_constants_A": [2.994, 2.994, 2.994], "in_series": ["symmetric tilt about [1-10], at 134.0° (the tilt angle, which is 0° on (001))"]}, "boundary_energy_J_m2": {"r²SCAN": 1.461, "PBEsol": 1.402, "RPBE": 1.213}, "work_of_separation_J_m2": {"r²SCAN": 3.42, "PBEsol": 3.62, "RPBE": 2.82}, "agreement": "The methods agree on the sign of the boundary's energy, and span 17% of r²SCAN's value. The methods agree on the sign of the work of separation, and span 23% of r²SCAN's value.", "r²SCAN_form": {"about": "A bond joins unlike atoms within 3.24 Å, so any between like atoms go uncounted. An atom is disturbed if its nearest shells, of twelve or more atoms, lie, as a root mean square, over a tenth of the shortest bond from their places in either grain. A hole's radius is the distance from its middle to the nearest nucleus. Counts are for one boundary.", "excess_volume_A3_per_A2": 0.56, "repeat_in_coincidence_cells": 1, "repeat's_area_A2": 68.8, "the_boundary's_plane_is": "no mirror or glide plane", "disturbed_atoms_per_nm2": 39.2, "net_bonds_missing_per_nm2": 20.3, "bonds_cut_in_separation_per_nm2": 20.3, "shortest_distances_A": {"bicrystal": {"Al–Al": 2.5, "Al–Ir": 2.41, "Ir–Ir": 2.75}, "bulk": {"Al–Al": 2.99, "Al–Ir": 2.59, "Ir–Ir": 2.99}}, "roomiest_hole's_radius_A": {"bicrystal": 2.11, "bulk": 1.67}}, "r²SCAN_sites": {"about": "The 12 most disturbed of the boundary's unlike sites, and then the bulk's.", "columns": ["element", "height_over_the_boundary_A", "in_each_repeat", "bonds", "shortest_bond_A", "mean_bond_A", "voronoi_volume_A3", "bader_charge_e"], "rows": [["Ir", -0.87, 1, 6, 2.41, 2.52, 13.8, -2.5], ["Al", 1.77, 1, 6, 2.64, 2.67, 17.0, 2.08], ["Al", -0.84, 1, 6, 2.49, 2.63, 15.2, 2.13], ["Al", -1.03, 1, 8, 2.59, 2.79, 16.6, 2.12], ["Ir", 0.22, 1, 7, 2.54, 2.65, 14.8, -2.33], ["Ir", -1.33, 1, 8, 2.58, 2.69, 15.9, -2.45], ["Ir", 0.46, 1, 7, 2.48, 2.62, 14.1, -2.31], ["Al", 0.29, 1, 7, 2.5, 2.66, 14.1, 2.14], ["Al", 1.51, 1, 7, 2.59, 2.7, 16.9, 2.12], ["Al", -0.7, 1, 9, 2.6, 2.77, 16.4, 2.15], ["Ir", 2.01, 1, 7, 2.48, 2.6, 14.0, -2.37], ["Ir", 3.04, 1, 7, 2.55, 2.6, 14.1, -2.52], ["Ir", "bulk", null, 8, 2.59, 2.59, 13.4, -2.33], ["Al", "bulk", null, 8, 2.59, 2.59, 13.4, 2.33]]}, "r²SCAN_other_forms": [{"repeat_in_coincidence_cells": 1, "boundary_energy_J_m2": 1.538, "excess_volume_A3_per_A2": 0.58}, {"repeat_in_coincidence_cells": 1, "boundary_energy_J_m2": 1.606, "excess_volume_A3_per_A2": 0.49}], "r²SCAN_structure": {"about": "The relaxed bicrystal, in Cartesian Å. One boundary lies at z = 14.21, and the other at about 0.", "cell": [[4.234, 0.0, 0.0], [-2.117, 16.259, 0.0], [0.0, 0.0, 28.411]], "atoms": ["Ir 1.06 10.75 0.22", "Al 1.06 0.83 0.29", "Ir 1.06 5.76 0.46", "Ir 1.06 15.64 0.79", "Al 3.18 4.45 0.99", "Al -1.06 14.20 1.48", "Al 1.06 8.17 1.51", "Ir 1.06 3.05 1.62", "Al -1.06 11.32 1.77", "Al 3.18 1.66 1.99", "Ir 1.06 12.88 2.01", "Ir 3.18 6.70 2.33", "Ir 1.06 0.31 2.75", "Al 1.06 5.31 2.91", "Ir 1.06 10.30 3.04", "Al 1.06 15.16 3.26", "Al -1.06 8.94 3.49", "Ir 3.18 3.86 3.53", "Ir -1.06 13.83 3.95", "Al 1.06 2.51 4.09", "Ir 1.06 7.53 4.20", "Al 1.06 12.43 4.45", "Ir 3.18 1.12 4.66", "Al 3.18 6.14 4.77", "Ir -1.06 11.08 5.05", "Al -1.06 16.01 5.24", "Ir 1.06 4.75 5.43", "Al 1.06 9.71 5.53", "Ir 1.06 14.64 5.85", "Al 3.18 3.37 6.00", "Ir -1.06 8.33 6.14", "Al -1.06 13.27 6.42", "Ir 1.06 1.99 6.60", "Al 1.06 6.96 6.72", "Ir 1.06 11.90 6.99", "Al 3.18 0.61 7.15", "Ir 3.18 5.58 7.35", "Al -1.06 10.52 7.53", "Ir -1.06 15.49 7.76", "Al 1.06 4.21 7.97", "Ir 1.06 9.15 8.08", "Al 1.06 14.11 8.35", "Ir 3.18 2.83 8.51", "Al 3.18 7.79 8.68", "Ir -1.06 12.74 8.94", "Al 1.06 1.46 9.14", "Ir 1.06 6.42 9.27", "Al 1.06 11.33 9.49", "Ir 3.18 0.06 9.63", "Al 3.18 5.06 9.94", "Ir -1.06 9.98 10.01", "Al -1.06 14.95 10.34", "Ir 1.06 3.69 10.47", "Al 1.06 8.61 10.63", "Ir 1.06 13.53 10.86", "Al 3.18 2.34 11.02", "Ir 3.18 7.26 11.19", "Al -1.06 12.16 11.54", "Ir 1.06 0.95 11.57", "Al 1.06 5.87 11.91", "Ir 1.06 10.76 11.94", "Al 1.06 15.75 12.02", "Ir 3.18 4.49 12.42", "Ir -1.06 14.50 12.88", "Ir 1.06 8.18 13.12", "Al -1.06 9.68 13.17", "Ir 3.18 1.55 13.34", "Al 1.06 12.88 13.37", "Al 1.06 3.05 13.51", "Al 3.18 6.77 13.72", "Ir 1.06 5.51 14.43", "Al 1.06 15.43 14.50", "Ir 1.06 10.50 14.67", "Ir 1.06 0.62 15.00", "Al -1.06 11.81 15.20", "Al 3.18 2.05 15.69", "Al 1.06 8.09 15.71", "Ir 1.06 13.20 15.83", "Al 3.18 4.94 15.97", "Al -1.06 14.59 16.19", "Ir 1.06 3.38 16.22", "Ir -1.06 9.56 16.54", "Ir 1.06 15.95 16.95", "Al 1.06 10.95 17.11", "Ir 1.06 5.96 17.24", "Al 1.06 1.10 17.46", "Al 3.18 7.32 17.69", "Ir -1.06 12.39 17.74", "Ir 3.18 2.43 18.16", "Al 1.06 13.75 18.29", "Ir 1.06 8.73 18.40", "Al 1.06 3.83 18.65", "Ir -1.06 15.14 18.87", "Al -1.06 10.12 18.98", "Ir 3.18 5.18 19.25", "Al 3.18 0.25 19.44", "Ir 1.06 11.51 19.63", "Al 1.06 6.55 19.74", "Ir 1.06 1.62 20.05", "Al -1.06 12.89 20.21", "Ir 3.18 7.93 20.34", "Al 3.18 2.99 20.62", "Ir 1.06 14.27 20.80", "Al 1.06 9.30 20.93", "Ir 1.06 4.36 21.20", "Al -1.06 15.65 21.36", "Ir -1.06 10.68 21.55", "Al 3.18 5.74 21.74", "Ir 3.18 0.77 21.96", "Al 1.06 12.05 22.17", "Ir 1.06 7.11 22.28", "Al 1.06 2.15 22.55", "Ir -1.06 13.43 22.72", "Al -1.06 8.47 22.89", "Ir 3.18 3.52 23.14", "Al 1.06 14.80 23.34", "Ir 1.06 9.84 23.48", "Al 1.06 4.93 23.70", "Ir -1.06 16.20 23.84", "Al -1.06 11.20 24.15", "Ir 3.18 6.28 24.22", "Al 3.18 1.31 24.54", "Ir 1.06 12.57 24.68", "Al 1.06 7.65 24.84", "Ir 1.06 2.73 25.06", "Al -1.06 13.92 25.23", "Ir -1.06 9.00 25.40", "Al 3.18 4.10 25.75", "Ir 1.06 15.31 25.77", "Al 1.06 10.39 26.12", "Ir 1.06 5.50 26.14", "Al 1.06 0.51 26.23", "Ir -1.06 11.77 26.63", "Ir 3.18 1.76 27.08", "Ir 1.06 8.08 27.33", "Al 3.18 6.58 27.38", "Ir -1.06 14.71 27.54", "Al 1.06 3.38 27.57", "Al 1.06 13.21 27.71", "Al -1.06 9.49 27.92"]}, "run_times": ["search for the boundary's low forms, on the learned potential NEP89 (in LAMMPS) and the learned potential PET-MAD, 2 runs: 1,408 to 1,424 s each on 16 vCPUs (AMD EPYC).", "r²SCAN relaxation of the bulk, in our DFT code (2 atoms): 16 s on 16 vCPUs (AMD EPYC).", "r²SCAN relaxation of one form of the boundary, with single points of it and of the perfect crystal, in our DFT code, 3 runs (136 to 140 atoms): 278 to 1,081 s each on 32 vCPUs (AMD EPYC, Intel Xeon).", "r²SCAN single points of the bicrystal and the perfect crystal, in our DFT code, 3 runs (74 to 140 atoms): 1,211 to 2,075 s each on 32 vCPUs (AMD EPYC, Intel Xeon).", "search for the weakest cut, on the learned potential PET-MAD (140 atoms): 114 s on 16 vCPUs (Intel Xeon).", "r²SCAN relaxation and single point of the cleaved cell, in our DFT code (140 atoms): 1,131 s on 32 vCPUs (AMD EPYC).", "PBEsol relaxation of the bulk, in our DFT code (2 atoms): 14 s on 16 vCPUs (AMD EPYC).", "PBEsol single points of the bicrystal and the perfect crystal, in our DFT code (140 atoms): 427 s on 32 vCPUs (AMD EPYC).", "PBEsol single point of the cleaved cell, in our DFT code (140 atoms): 580 s on 32 vCPUs (AMD EPYC).", "RPBE relaxation of the bulk, in our DFT code (2 atoms): 12 s on 16 vCPUs (AMD EPYC).", "RPBE single points of the bicrystal and the perfect crystal, in our DFT code (140 atoms): 287 s on 32 vCPUs (AMD EPYC).", "RPBE single point of the cleaved cell, in our DFT code (140 atoms): 347 s on 32 vCPUs (AMD EPYC)."]}